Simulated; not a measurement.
{"reaction": "Al(CH3)3 + cyclo[OSiH2OSiH2] → Al(OSiH2OSiH2CH3)(CH3)2", "site": "cyclo[OSiH2OSiH2] stands for a siloxane ring of two Si. The surface is silica.", "what": "Exchange, which opens the ring. It breaks Al–C and Si–O, and makes Al–O and Si–C.", "about": "In area-selective deposition, unwanted growth often starts at a few sites or flaws of the surface that should stay bare. This is one first reaction at such a site, of a precursor, a fragment of one, an inhibitor, a co-reactant or a by-product. The second reactant is a small molecule that stands for one site of a surface, and its other groups only cap the bonds that would go on into the solid. It's free in the gas, so it lacks the solid's stiffness, crowding and neighbouring sites, and a cap that bends round and binds can set a value or a trend. Each molecule is taken as a monomer, though some dimerise, as many of Al's do. The entropies and rates are those of two free molecules, so they don't give a chance of sticking to a surface. The reaction was listed by rule, so the same pair may react faster in another way, and its molecules may never have been made. A complex may be held by a cap, and needn't be the lowest. Formulas show which atoms were joined at the start, and no multiple bonds.", "method": {"program": "PySCF 2.15.1, in Gaussian basis sets with density fitting. Elements beyond Kr have scalar-relativistic core potentials, and lighter ones no relativity.", "search": "The learned potential OrbMol-v2 searched each molecule's shapes, conformers and spins. It sought the path from random guesses with the bonds half made, and by drawing the free molecules together, and followed each saddle down on both sides. Isomers of one complex are taken to interconvert freely.", "structures": "The lowest few forms of each molecule and the lowest path's saddles were relaxed in ωB97X-D3(BJ), in def2-TZVP with def2-SVP on C and H. So were that path's intermediates, and the reactants' complex and the deepest one where the potential binds them by over 34 kJ/mol, in one whole spin. That functional also gave the harmonic vibrations (by finite differences), the dipoles, the Mayer bond orders and the Hirshfeld charges, whose free atoms are spherical, spin-restricted Hartree–Fock ones.", "energies": "Single points on those structures in def2-TZVPD, with no counterpoise correction. ωB97M-V is the main method, and each molecule has the spin that is lowest in it. Open shells are unrestricted, and so is a singlet saddle, pair's complex or molecule with a partly filled d shell, where ωB97X-D3(BJ) finds that lower. Those states were tested for stability only in that functional, from which the others start. The d⁰ molecules of Cr, Ru and Os were tested too, unless a doubt says otherwise, but are taken as open shells only where all four functionals prefer that by 8 kJ/mol or more, since exact exchange favours it. Other singlet molecules are restricted and untested. r²SCAN has no exact exchange, and usually puts barriers too low. Spin–orbit coupling is left out, but for the levels of free O, OH and halogen atoms, which are from separate first-order PBE0 runs in our DFT code.", "CCSD(T)": "On restricted Hartree–Fock orbitals with a frozen core, in def2-TZVPP, plus MP2's change on going to def2-QZVPP. It isn't extrapolated to a complete basis. Transition metals' outer s and p shells, and the d shells of Ga to Br and In to I, are correlated in these valence bases with no counterpoise correction, which overbinds their saddles and complexes (by up to 26 kJ/mol, or 39%, in a few tests in MP2).", "thermal_terms": "Ideal gases at 1 bar, of rigid rotors with unscaled harmonic vibrations, each in one conformer. The entropy of modes under about 100 cm⁻¹ is damped by Grimme's formula. All the methods share these terms.", "rates": "Transition-state theory from the free reactants over each saddle, with Eckart's tunnelling. That is in series with their meeting, as hard spheres 5 Å across, and with the products' parting, by detailed balance with such a meeting (or for a single product, with its falling apart at kT/h). They're forward rates, in the limit of high pressure, with any complex in a steady state. An error of 10 kJ/mol changes one eightfold at 300 °C. The shared entropies' error can be tenfold too, and isn't in the spread."}, "known_errors": ["Against measurements on small molecules, ωB97M-V missed three of our five marks. Its reaction enthalpies are off by 7 kJ/mol on average (8%) in 27 cases with no transition metal, which passed, and by 20 (24%) in 14 with one, which missed. Its 16 rates of abstraction are off threefold on average, which passed. Its 12 other rates are off twentyfold, and their changes between like cases by 106%, which missed. The worst are its only two of transition metals: Ti(NMe2)4 with NH3 is ten million times too slow, for no known reason, and Fe(CO)4 with H2, which changes spin, 20,000 times too fast. Its 20 activation energies are off by 7 kJ/mol (42%), which missed. In that order CCSD(T), which lacks that Ti case, is off by 6%, 16%, elevenfold, eightfold and 21%. Four more cases have no calculated rate. Nearly all the rates are of silanes and germanes, and none is of Mo, W, Ru, Rh or Ir, nor of an exchange between centres, a silylation, an addition to an oxo or a transfer of O.", "In 47 random cases with a rate, most of them small, a separate search from other random starts gave one over ten times higher in 1 (2%), by 300,000 times, and over ten times lower in 2.", "DFT refines only the potential's lowest saddle for a stage, unless that fails. ", "No site's model was checked against a measurement on a surface. So a small difference between two sites may be chance."], "molecules": {"Al(CH3)3": {"spin": "singlet", "reacting_bonds": ["Al–C 1.96 Å, order 1.05"], "dipole_D": 0.01, "symmetry_number": 6}, "cyclo[OSiH2OSiH2]": {"spin": "singlet", "reacting_bonds": ["Si–O 1.68 Å, order 1.06"], "charges_e": ["Si +0.50"], "dipole_D": 0.0, "symmetry_number": 4}, "Al(OSiH2OSiH2CH3)(CH3)2": {"spin": "singlet", "reacting_bonds": ["Al–O 1.73 Å, order 1.00", "Si–C 1.85 Å, order 1.15"], "charges_e": ["Al +0.55", "Si +0.46"], "dipole_D": 1.84, "symmetry_number": 1}}, "the_parted_bond_in_the_product": "Al–C 3.88 Å, order 0.00", "reaction_enthalpy_at_298_K_kJ_mol": {"ωB97M-V": -196.7, "PW6B95-D3(BJ)": -196.5, "PBE0-D3(BJ)": -200.9, "r²SCAN-D4": -204.4, "CCSD(T)": -197.8, "range": "7.9 kJ/mol, 4% of their mean size", "signs": "agree"}, "of_which_zero_point_kJ_mol": 9.7, "reaction_entropy_at_298_K_J_mol_K": -149.4, "ωB97M-V_reaction_free_energy_at_1_bar_kJ_mol": {"100 °C": -140.4, "200 °C": -124.8, "300 °C": -109.3, "400 °C": -93.8}, "paths": [{"whole_spin": "singlet", "tries": 128, "path": "The lowest found. A lower one may exist.", "stages": [{"saddle_between": "the reactants' complex and the product, by descents in DFT", "imaginary_mode_cm-1": "181i", "enthalpy_over_the_free_reactants_at_298_K_kJ_mol": {"ωB97M-V": -57.0, "PW6B95-D3(BJ)": -62.4, "PBE0-D3(BJ)": -64.3, "r²SCAN-D4": -64.9, "CCSD(T)": -55.1, "range": "9.8 kJ/mol, 16% of their mean size", "signs": "agree"}, "of_which_zero_point_kJ_mol": 9.6, "entropy_at_298_K_J_mol_K": -175.7, "parting": ["Al–C 2.21 Å, order 0.42", "Si–O 1.91 Å, order 0.56"], "forming": ["Al–O 1.79 Å, order 0.73", "Si–C 2.07 Å, order 0.77"], "other_bonds_between_the_two": ["Al–Si 2.83 Å, order 0.12"], "charge_on_the_first_reactants_atoms_e": 0.11, "structure_Å": "Al 0.00 0.00 0.00; C 1.58 0.81 -0.80; H 1.45 1.03 -1.87; H 1.83 1.76 -0.30; H 2.47 0.16 -0.70; C -0.47 -1.65 -1.40; H -0.97 -2.63 -1.49; H 0.29 -1.90 -0.62; H 0.09 -1.47 -2.33; C -0.12 -0.65 1.83; H 0.74 -1.29 2.11; H -0.15 0.18 2.55; H -1.04 -1.24 1.99; O -1.52 0.77 -0.53; Si -2.77 1.78 -0.99; H -2.27 2.96 -1.74; H -3.56 2.21 0.18; O -3.41 0.60 -1.89; Si -2.30 -0.69 -1.50; H -2.38 -1.29 -2.85; H -2.98 -1.46 -0.44"}], "lowest_complexes_found": [{"what": "the reactants' complex", "enthalpy_over_the_free_reactants_at_298_K_kJ_mol": {"ωB97M-V": -79.5, "PW6B95-D3(BJ)": -79.3, "PBE0-D3(BJ)": -78.8, "r²SCAN-D4": -79.2, "range": "0.7 kJ/mol, 1% of their mean size", "signs": "agree"}, "entropy_at_298_K_J_mol_K": -146.3, "parting": ["Al–C 1.99 Å, order 0.97", "Si–O 1.71 Å, order 0.89"], "forming": ["Al–O 1.97 Å, order 0.41", "Si–C 3.15 Å, order 0.07"], "charge_on_the_first_reactants_atoms_e": -0.24}]}], "rates": {"°C": [100, 200, 300, 400], "log10_rate_constant_cm3_per_molecule_and_s": {"ωB97M-V": [-9.5, -9.6, -10.1, -10.6], "PW6B95-D3(BJ)": [-9.5, -9.5, -9.7, -10.2], "PBE0-D3(BJ)": [-9.5, -9.4, -9.6, -10.1], "r²SCAN-D4": [-9.5, -9.4, -9.6, -10.0], "CCSD(T)": [-9.5, -9.6, -10.2, -10.7], "range": [0.0, 0.2, 0.6, 0.7]}, "ωB97M-V_log10_chance_per_collision": [0.0, -0.2, -0.7, -1.3], "ωB97M-V_limited_at_300_°C_by": "a saddle", "ωB97M-V_tunnelling_factor_at_the_highest_saddle": [1.0, 1.0, 1.0, 1.0]}, "doubts": ["Some of these results are doubtful; see the notes after them."], "notes_on_the_results": {"doubts": ["In the product the new group has bent back and binds the metal again (Al–H 2.04 Å, order 0.18), which lowers its enthalpy and entropy. A surface may not allow that, unless it's by a neighbouring group of the site itself.", "Its highest saddle lies below the free reactants in electronic energy, where transition-state theory overstates the rate. No barrier was sought on the way into the complex before it."]}, "run_times": ["search over shapes, conformers and spins, with the learned potential OrbMol-v2, 3 runs (8 to 21 atoms): 16 to 115 s each on 4 vCPUs (AMD EPYC).", "ωB97X-D3(BJ) relaxations and vibrations, and single points in four functionals, in PySCF (13 atoms): 320 s on 4 vCPUs (AMD EPYC).", "ωB97X-D3(BJ) relaxations and vibrations, and single points in four functionals, in PySCF, 2 runs (8 to 21 atoms): 87 to 2,137 s each on 8 vCPUs (AMD EPYC).", "search for a reaction's path, with the learned potential OrbMol-v2, 2 runs (21 atoms): 483 to 652 s each on 16 vCPUs (AMD EPYC, Intel Xeon).", "ωB97X-D3(BJ) saddle search and vibrations, and single points in four functionals, in PySCF (21 atoms): 3,387 s on 8 vCPUs (AMD EPYC).", "ωB97X-D3(BJ) relaxation of a complex, its vibrations, and single points in four functionals, in PySCF (21 atoms): 1,333 s on 8 vCPUs (AMD EPYC).", "CCSD(T) in a triple-zeta basis, and MP2 in that and a quadruple-zeta one, in PySCF, 2 runs (21 atoms): 2,708 to 3,286 s each on 32 vCPUs (AMD EPYC).", "CCSD(T) in a triple-zeta basis, and MP2 in that and a quadruple-zeta one, in PySCF, 2 runs (8 to 13 atoms): 163 to 398 s each on 8 vCPUs (AMD EPYC)."]}